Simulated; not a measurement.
{"series": "Single impacts of Ar at 50 eV on monoclinic HfO₂(-111), along the normal, aimed at a point 0.1 Å from the middle of the widest gap between the top atoms", "what_changes": "the surface's ending or coverage, and with it the atoms at the aim", "about": "These values are gathered from the members' own records, and the series may have further members that aren't given here. A pair of members is compared in the methods that have both. The methods disagree on it if two put it in opposite orders, each by more than any stated margin, and it's otherwise too close to tell if one is within that margin. Signs are counted likewise. A percentage is null where the mean size is within the margin. Agreement between methods doesn't show that they're right.", "quantities": [{"quantity": "the share of its energy that the projectile takes away, in %", "methods_and_checks": ["Each value is from one trajectory of a neutral atom into a slab at rest, by Born–Oppenheimer dynamics in VASP in the functional that is named. It hasn't been checked against measurements. The periodic cells are small, which can change what leaves and the damage. Such cells were tested against much larger ones with Ar, on a learned potential. Where either cell lost an atom off its top, both lost as many in about 70%. The counts of broken bonds differed by 28% of their mean. Bonds are judged by distance."], "members": [{"member": "bare monoclinic HfO₂(-111)", "note": "In r²SCAN: The Ar is still trapped at the end, and once relaxed lies 2.5 Å beneath the host's top, 2.51 Å from the nearest O. Nothing leaves within 285 fs. Once relaxed, atoms of the slab that have moved by over 1 Å: 1 Hf and 4 O (the deepest began 4.1 Å beneath the host's top), of which 2 took a like atom's place. The furthest move is 5.28 Å. Bonds between its remaining atoms that are broken: 10 Hf–O. New ones: 8 Hf–O (1.96 to 2.83 Å). Its own record lists a doubt.", "r²SCAN": 0.0}, {"member": "chlorinated monoclinic HfO₂(-111), with 2.3 terminal Cl and 6.9 bridging Cl per nm²", "note": "In r²SCAN: The Ar hasn't left by the end, when it's 0.9 Å beneath the host's top, with 0.4 eV of kinetic energy. Once relaxed it lies 0.9 Å beneath the host's top, 2.46 Å from the nearest O. Nothing leaves within 337 fs. Once relaxed, atoms of the slab that have moved by over 1 Å: 1 Hf, 1 Cl and 5 O (the deepest began 4.8 Å beneath the host's top), of which 4 took a like atom's place. The furthest move is 3.55 Å. Bonds between its remaining atoms that are broken: 12 Hf–O. New ones: 10 Hf–O (1.99 to 2.37 Å). Its own record lists a doubt."}, {"member": "fluorinated monoclinic HfO₂(-111), with 18.3 F per nm²", "note": "In r²SCAN: The Ar is reflected, and keeps 14.20 eV (28.4% of its energy). Nothing else leaves within 534 fs. Once relaxed, atoms of the slab that have moved by over 1 Å: 1 Hf, 1 O and 5 F (the deepest began 1.4 Å beneath the host's top), of which 1 took a like atom's place. The furthest move is 2.07 Å. Bonds between its remaining atoms that are broken: 8 Hf–F and 4 Hf–O. New ones: 4 Hf–F and 3 Hf–O (2.10 to 2.38 Å). Its own record lists a doubt.", "r²SCAN": 28.4}]}, {"quantity": "the projectile's greatest depth beneath the top layer of Hf atoms, in Å", "methods_and_checks": ["Each value is from one trajectory of a neutral atom into a slab at rest, by Born–Oppenheimer dynamics in VASP in the functional that is named. It hasn't been checked against measurements. That layer's height is the one above which the slab at rest has about one such atom per 30 Å²."], "members": [{"member": "bare monoclinic HfO₂(-111)", "note": "Its highest Hf, which is bonded to 6 O, lies 0.3 Å above that layer, and its highest atom of any kind 1.2 Å. Its own record lists a doubt.", "r²SCAN": 1.83}, {"member": "chlorinated monoclinic HfO₂(-111), with 2.3 terminal Cl and 6.9 bridging Cl per nm²", "note": "Its highest Hf, which is bonded to 3 Cl and 4 O, lies 0.1 Å above that layer, and its highest atom of any kind 2.3 Å. Its own record lists a doubt.", "r²SCAN": 3.45}, {"member": "fluorinated monoclinic HfO₂(-111), with 18.3 F per nm²", "note": "Its highest Hf, which is bonded to 3 O and 5 F, lies 0.3 Å above that layer, and its highest atom of any kind 2.1 Å. Its own record lists a doubt.", "r²SCAN": -1.07}]}, {"quantity": "the greatest kinetic energy of any of the slab's atoms, in eV", "methods_and_checks": ["Each value is from one trajectory of a neutral atom into a slab at rest, by Born–Oppenheimer dynamics in VASP in the functional that is named. It hasn't been checked against measurements."], "members": [{"member": "bare monoclinic HfO₂(-111)", "note": "Its own record lists a doubt.", "r²SCAN": 15.14}, {"member": "chlorinated monoclinic HfO₂(-111), with 2.3 terminal Cl and 6.9 bridging Cl per nm²", "note": "Its own record lists a doubt.", "r²SCAN": 21.55}, {"member": "fluorinated monoclinic HfO₂(-111), with 18.3 F per nm²", "note": "Its own record lists a doubt.", "r²SCAN": 16.96}]}, {"quantity": "the potential energy at the step with the greatest force on the projectile, in eV", "methods_and_checks": ["Single points in VASP on structures from one r²SCAN trajectory for each member, counted from the slab at rest and the projectile far away. All the methods share those structures, and what an impact leaves is partly chance, so their agreement doesn't make a jump between members a trend. No such energy has been checked against a measurement."], "members": [{"member": "bare monoclinic HfO₂(-111)", "note": "Its own record lists a doubt.", "r²SCAN": 22.0, "r²SCAN+rVV10": 21.75, "PBEsol": 20.72, "RPBE": 22.88}, {"member": "chlorinated monoclinic HfO₂(-111), with 2.3 terminal Cl and 6.9 bridging Cl per nm²", "note": "Its own record lists a doubt.", "r²SCAN": 20.1, "r²SCAN+rVV10": 19.83, "PBEsol": 18.68, "RPBE": 20.8}, {"member": "fluorinated monoclinic HfO₂(-111), with 18.3 F per nm²", "note": "Its own record lists a doubt.", "r²SCAN": 36.28, "r²SCAN+rVV10": 36.06, "PBEsol": 35.15, "RPBE": 37.27}], "agreement": {"margin": 0.2, "all methods": {"on_each_member's_sign": {"agree": 3, "disagree": 0}, "on_each_pair's_order": {"agree": 3, "disagree": 0}}, "r²SCAN+rVV10 against r²SCAN": {"on_each_member's_sign": {"agree": 3, "disagree": 0}, "on_each_pair's_order": {"agree": 3, "disagree": 0}, "mean_difference": -0.247, "mean_absolute_difference_as_percent_of_the_mean_size": 0.9, "mean_absolute_difference_in_changes_between_members_as_percent_of_their_mean_size": 0.3}, "PBEsol against r²SCAN": {"on_each_member's_sign": {"agree": 3, "disagree": 0}, "on_each_pair's_order": {"agree": 3, "disagree": 0}, "mean_difference": -1.28, "mean_absolute_difference_as_percent_of_the_mean_size": 4.9, "mean_absolute_difference_in_changes_between_members_as_percent_of_their_mean_size": 1.8}, "RPBE against r²SCAN": {"on_each_member's_sign": {"agree": 3, "disagree": 0}, "on_each_pair's_order": {"agree": 3, "disagree": 0}, "mean_difference": 0.857, "mean_absolute_difference_as_percent_of_the_mean_size": 3.3, "mean_absolute_difference_in_changes_between_members_as_percent_of_their_mean_size": 1.8}}}, {"quantity": "the lasting energy of the relaxed slab and of all that left it, in eV", "methods_and_checks": ["Single points in VASP on structures from one r²SCAN trajectory for each member, counted from the slab at rest and the projectile far away. All the methods share those structures, and what an impact leaves is partly chance, so their agreement doesn't make a jump between members a trend. No such energy has been checked against a measurement. The periodic cells are small, which can change what leaves and the damage. Such cells were tested against much larger ones with Ar, on a learned potential. Where either cell lost an atom off its top, both lost as many in about 70%. The counts of broken bonds differed by 28% of their mean. Bonds are judged by distance."], "members": [{"member": "bare monoclinic HfO₂(-111)", "note": "Its own record lists a doubt.", "r²SCAN": 8.38, "r²SCAN+rVV10": 8.18, "PBEsol": 7.87, "RPBE": 8.54}, {"member": "chlorinated monoclinic HfO₂(-111), with 2.3 terminal Cl and 6.9 bridging Cl per nm²", "note": "Its own record lists a doubt.", "r²SCAN": 6.28, "r²SCAN+rVV10": 6.2, "PBEsol": 5.92, "RPBE": 6.25}, {"member": "fluorinated monoclinic HfO₂(-111), with 18.3 F per nm²", "note": "Its own record lists a doubt.", "r²SCAN": 2.1, "r²SCAN+rVV10": 2.32, "PBEsol": 1.94, "RPBE": 0.94}], "agreement": {"margin": 0.3, "all methods": {"on_each_member's_sign": {"agree": 3, "disagree": 0}, "on_each_pair's_order": {"agree": 3, "disagree": 0}}, "r²SCAN+rVV10 against r²SCAN": {"on_each_member's_sign": {"agree": 3, "disagree": 0}, "on_each_pair's_order": {"agree": 3, "disagree": 0}, "mean_difference": -0.02, "mean_absolute_difference_as_percent_of_the_mean_size": 3.0, "mean_absolute_difference_in_changes_between_members_as_percent_of_their_mean_size": 6.7}, "PBEsol against r²SCAN": {"on_each_member's_sign": {"agree": 3, "disagree": 0}, "on_each_pair's_order": {"agree": 3, "disagree": 0}, "mean_difference": -0.343, "mean_absolute_difference_as_percent_of_the_mean_size": 6.1, "mean_absolute_difference_in_changes_between_members_as_percent_of_their_mean_size": 5.6}, "RPBE against r²SCAN": {"on_each_member's_sign": {"agree": 3, "disagree": 0}, "on_each_pair's_order": {"agree": 3, "disagree": 0}, "mean_difference": -0.343, "mean_absolute_difference_as_percent_of_the_mean_size": 8.1, "mean_absolute_difference_in_changes_between_members_as_percent_of_their_mean_size": 21.0}}}]}